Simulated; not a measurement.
{"formula": "CaY4Si3O13", "space_group": "P6_3", "property": "infrared spectrum", "method": {"name": "r²SCAN, from the harmonic vibrations at Γ and the Born charges", "program": "dft", "known_error": "In our tests of r²SCAN on 200 measured infrared and Raman lines of 41 crystals, half of the frequencies were within 1.6% and nine in ten within 7%, soft ones worst, but no intensity was compared with a measurement."}, "notes": ["By symmetry, the optical modes are 21E2, seen in Raman spectra alone; 20A + 20E1, seen in both Raman and infrared spectra; and 21B, seen in neither.", "Only a few kinds of bond are examined in naming a mode's motion, so it may also stretch others.", "The lines are at their harmonic, transverse frequencies. Stability away from Γ wasn't calculated. Intensities are areas, averaged over directions and for a mole of the formula as it's written. A relative one has the largest as 100, and is null where symmetry forbids the line. Brackets give the direction of the field that is absorbed. Only the main shares of the kinetic energy are given.", "The remaining notes are on the crystal's structure and ground state.", "The gap in r²SCAN is typically 20 to 30% too narrow, by our tests."], "values": {"infrared_active_lines": 40, "strongest_line_cm-1": 948, "its_intensity_km_per_mol": 4423, "total_intensity_km_per_mol": 16085, "highest_polar_longitudinal_frequency_cm-1": 1031, "lines": [{"frequency_cm-1": 35, "symmetry": "E1 (⊥ c)", "relative_intensity": 1, "raman_active": true, "kinetic_energy": "O 48%, Y 36%"}, {"frequency_cm-1": 94, "symmetry": "E1 (⊥ c)", "relative_intensity": 4, "raman_active": true, "kinetic_energy": "Y 41%, O 37%, Ca 16%"}, {"frequency_cm-1": 95, "symmetry": "E2", "relative_intensity": null, "raman_active": true, "kinetic_energy": "Y 72%, O 26%"}, {"frequency_cm-1": 115, "symmetry": "B", "relative_intensity": null, "raman_active": false, "kinetic_energy": "O 68%, Y 22%", "motion": "turns SiO₄ groups"}, {"frequency_cm-1": 119, "symmetry": "E2", "relative_intensity": null, "raman_active": true, "kinetic_energy": "Y 52%, O 24%, Ca 22%"}, {"frequency_cm-1": 120, "symmetry": "A (∥ c)", "relative_intensity": 3, "raman_active": true, "kinetic_energy": "O 97%", "motion": "turns SiO₄ groups"}, {"frequency_cm-1": 129, "symmetry": "E1 (⊥ c)", "relative_intensity": 0, "raman_active": true, "kinetic_energy": "Y 72%"}, {"frequency_cm-1": 135, "symmetry": "E2", "relative_intensity": null, "raman_active": true, "kinetic_energy": "Y 64%, Ca 16%"}, {"frequency_cm-1": 137, "symmetry": "A (∥ c)", "relative_intensity": 0, "raman_active": true, "kinetic_energy": "Y 91%"}, {"frequency_cm-1": 142, "symmetry": "B", "relative_intensity": null, "raman_active": false, "kinetic_energy": "Y 77%, O 17%"}, {"frequency_cm-1": 153, "symmetry": "E2", "relative_intensity": null, "raman_active": true, "kinetic_energy": "Y 60%, O 20%"}, {"frequency_cm-1": 157, "symmetry": "A (∥ c)", "relative_intensity": 0, "raman_active": true, "kinetic_energy": "Y 77%"}, {"frequency_cm-1": 162, "symmetry": "B", "relative_intensity": null, "raman_active": false, "kinetic_energy": "Y 52%, O 36%"}, {"frequency_cm-1": 181, "symmetry": "E2", "relative_intensity": null, "raman_active": true, "kinetic_energy": "O 45%, Ca 23%, Y 21%"}, {"frequency_cm-1": 182, "symmetry": "B", "relative_intensity": null, "raman_active": false, "kinetic_energy": "Y 53%, O 34%"}, {"frequency_cm-1": 183, "symmetry": "A (∥ c)", "relative_intensity": 0, "raman_active": true, "kinetic_energy": "O 54%, Y 27%, Si 17%", "motion": "shifts SiO₄ groups"}, {"frequency_cm-1": 185, "symmetry": "E1 (⊥ c)", "relative_intensity": 11, "raman_active": true, "kinetic_energy": "Y 70%, O 26%"}, {"frequency_cm-1": 191, "symmetry": "B", "relative_intensity": null, "raman_active": false, "kinetic_energy": "O 60%, Y 30%"}, {"frequency_cm-1": 193, "symmetry": "E1 (⊥ c)", "relative_intensity": 0, "raman_active": true, "kinetic_energy": "O 46%, Y 28%, Ca 24%"}, {"frequency_cm-1": 209, "symmetry": "E1 (⊥ c)", "relative_intensity": 43, "raman_active": true, "kinetic_energy": "Y 45%, O 36%"}, {"frequency_cm-1": 213, "symmetry": "A (∥ c)", "relative_intensity": 0, "raman_active": true, "kinetic_energy": "O 95%"}, {"frequency_cm-1": 216, "symmetry": "B", "relative_intensity": null, "raman_active": false, "kinetic_energy": "Y 63%, O 32%"}, {"frequency_cm-1": 220, "symmetry": "E2", "relative_intensity": null, "raman_active": true, "kinetic_energy": "O 58%, Y 38%"}, {"frequency_cm-1": 224, "symmetry": "A (∥ c)", "relative_intensity": 0, "raman_active": true, "kinetic_energy": "Y 46%, O 46%"}, {"frequency_cm-1": 235, "symmetry": "E2", "relative_intensity": null, "raman_active": true, "kinetic_energy": "O 66%, Y 27%"}, {"frequency_cm-1": 238, "symmetry": "E2", "relative_intensity": null, "raman_active": true, "kinetic_energy": "O 60%, Ca 18%"}, {"frequency_cm-1": 241, "symmetry": "B", "relative_intensity": null, "raman_active": false, "kinetic_energy": "O 59%, Y 26%", "motion": "stretches Y–O"}, {"frequency_cm-1": 246, "symmetry": "E1 (⊥ c)", "relative_intensity": 0, "raman_active": true, "kinetic_energy": "O 61%, Si 18%"}, {"frequency_cm-1": 252, "symmetry": "A (∥ c)", "relative_intensity": 9, "raman_active": true, "kinetic_energy": "O 50%, Y 26%, Si 21%", "motion": "shifts SiO₄ groups"}, {"frequency_cm-1": 266, "symmetry": "A (∥ c)", "relative_intensity": 23, "raman_active": true, "kinetic_energy": "O 48%, Si 21%, Y 19%", "motion": "shifts SiO₄ groups"}, {"frequency_cm-1": 267, "symmetry": "E2", "relative_intensity": null, "raman_active": true, "kinetic_energy": "O 66%, Y 18%"}, {"frequency_cm-1": 268, "symmetry": "B", "relative_intensity": null, "raman_active": false, "kinetic_energy": "O 64%, Si 24%", "motion": "shifts SiO₄ groups"}, {"frequency_cm-1": 275, "symmetry": "E1 (⊥ c)", "relative_intensity": 19, "raman_active": true, "kinetic_energy": "O 70%, Y 17%", "motion": "stretches Y–O"}, {"frequency_cm-1": 283, "symmetry": "E1 (⊥ c)", "relative_intensity": 3, "raman_active": true, "kinetic_energy": "O 66%, Si 19%", "motion": "shifts SiO₄ groups"}, {"frequency_cm-1": 289, "symmetry": "E2", "relative_intensity": null, "raman_active": true, "kinetic_energy": "O 57%, Si 23%, Y 16%", "motion": "shifts SiO₄ groups"}, {"frequency_cm-1": 289, "symmetry": "A (∥ c)", "relative_intensity": 2, "raman_active": true, "kinetic_energy": "O 41%, Ca 37%"}, {"frequency_cm-1": 292, "symmetry": "B", "relative_intensity": null, "raman_active": false, "kinetic_energy": "O 54%, Si 20%, Y 15%"}, {"frequency_cm-1": 312, "symmetry": "A (∥ c)", "relative_intensity": 0, "raman_active": true, "kinetic_energy": "O 45%, Y 31%, Ca 20%"}, {"frequency_cm-1": 319, "symmetry": "B", "relative_intensity": null, "raman_active": false, "kinetic_energy": "O 57%, Ca 35%"}, {"frequency_cm-1": 320, "symmetry": "E2", "relative_intensity": null, "raman_active": true, "kinetic_energy": "O 86%", "motion": "turns SiO₄ groups"}, {"frequency_cm-1": 327, "symmetry": "B", "relative_intensity": null, "raman_active": false, "kinetic_energy": "O 49%, Y 20%, Ca 19%"}, {"frequency_cm-1": 334, "symmetry": "E1 (⊥ c)", "relative_intensity": 0, "raman_active": true, "kinetic_energy": "O 91%", "motion": "turns SiO₄ groups"}, {"frequency_cm-1": 336, "symmetry": "B", "relative_intensity": null, "raman_active": false, "kinetic_energy": "O 75%, Y 19%"}, {"frequency_cm-1": 341, "symmetry": "A (∥ c)", "relative_intensity": 1, "raman_active": true, "kinetic_energy": "O 94%", "motion": "turns SiO₄ groups"}, {"frequency_cm-1": 389, "symmetry": "B", "relative_intensity": null, "raman_active": false, "kinetic_energy": "O 92%", "motion": "bends SiO₄ groups"}, {"frequency_cm-1": 393, "symmetry": "E2", "relative_intensity": null, "raman_active": true, "kinetic_energy": "O 94%", "motion": "bends SiO₄ groups"}, {"frequency_cm-1": 396, "symmetry": "E1 (⊥ c)", "relative_intensity": 1, "raman_active": true, "kinetic_energy": "O 93%", "motion": "bends SiO₄ groups"}, {"frequency_cm-1": 419, "symmetry": "E2", "relative_intensity": null, "raman_active": true, "kinetic_energy": "O 97%", "motion": "bends SiO₄ groups"}, {"frequency_cm-1": 420, "symmetry": "A (∥ c)", "relative_intensity": 0, "raman_active": true, "kinetic_energy": "O 94%", "motion": "bends SiO₄ groups"}, {"frequency_cm-1": 429, "symmetry": "E1 (⊥ c)", "relative_intensity": 16, "raman_active": true, "kinetic_energy": "O 95%", "motion": "bends SiO₄ groups"}, {"frequency_cm-1": 443, "symmetry": "E2", "relative_intensity": null, "raman_active": true, "kinetic_energy": "O 86%", "motion": "stretches Y–O"}, {"frequency_cm-1": 465, "symmetry": "A (∥ c)", "relative_intensity": 0, "raman_active": true, "kinetic_energy": "O 88%", "motion": "bends SiO₄ groups"}, {"frequency_cm-1": 470, "symmetry": "E1 (⊥ c)", "relative_intensity": 12, "raman_active": true, "kinetic_energy": "O 80%, Si 19%", "motion": "bends SiO₄ groups"}, {"frequency_cm-1": 472, "symmetry": "B", "relative_intensity": null, "raman_active": false, "kinetic_energy": "O 91%", "motion": "bends SiO₄ groups"}, {"frequency_cm-1": 489, "symmetry": "E2", "relative_intensity": null, "raman_active": true, "kinetic_energy": "O 74%, Si 23%", "motion": "bends SiO₄ groups"}, {"frequency_cm-1": 496, "symmetry": "A (∥ c)", "relative_intensity": 21, "raman_active": true, "kinetic_energy": "O 78%, Si 21%", "motion": "bends SiO₄ groups"}, {"frequency_cm-1": 523, "symmetry": "E1 (⊥ c)", "relative_intensity": 1, "raman_active": true, "kinetic_energy": "O 78%, Si 20%", "motion": "bends SiO₄ groups"}, {"frequency_cm-1": 523, "symmetry": "E2", "relative_intensity": null, "raman_active": true, "kinetic_energy": "O 71%, Si 26%", "motion": "bends SiO₄ groups"}, {"frequency_cm-1": 529, "symmetry": "B", "relative_intensity": null, "raman_active": false, "kinetic_energy": "O 78%, Si 19%", "motion": "bends SiO₄ groups"}, {"frequency_cm-1": 531, "symmetry": "E1 (⊥ c)", "relative_intensity": 0, "raman_active": true, "kinetic_energy": "O 77%, Si 22%", "motion": "bends SiO₄ groups"}, {"frequency_cm-1": 535, "symmetry": "A (∥ c)", "relative_intensity": 0, "raman_active": true, "kinetic_energy": "O 75%, Si 21%", "motion": "bends SiO₄ groups"}, {"frequency_cm-1": 552, "symmetry": "E1 (⊥ c)", "relative_intensity": 26, "raman_active": true, "kinetic_energy": "O 80%, Si 18%", "motion": "bends SiO₄ groups"}, {"frequency_cm-1": 558, "symmetry": "B", "relative_intensity": null, "raman_active": false, "kinetic_energy": "O 84%", "motion": "bends SiO₄ groups"}, {"frequency_cm-1": 561, "symmetry": "A (∥ c)", "relative_intensity": 0, "raman_active": true, "kinetic_energy": "O 72%, Si 26%", "motion": "bends SiO₄ groups"}, {"frequency_cm-1": 571, "symmetry": "B", "relative_intensity": null, "raman_active": false, "kinetic_energy": "O 78%, Si 20%", "motion": "bends SiO₄ groups"}, {"frequency_cm-1": 591, "symmetry": "E2", "relative_intensity": null, "raman_active": true, "kinetic_energy": "O 82%, Si 15%", "motion": "bends SiO₄ groups"}, {"frequency_cm-1": 870, "symmetry": "A (∥ c)", "relative_intensity": 2, "raman_active": true, "kinetic_energy": "O 96%", "motion": "stretches Si–O"}, {"frequency_cm-1": 871, "symmetry": "B", "relative_intensity": null, "raman_active": false, "kinetic_energy": "O 96%", "motion": "stretches Si–O symmetrically"}, {"frequency_cm-1": 876, "symmetry": "E1 (⊥ c)", "relative_intensity": 1, "raman_active": true, "kinetic_energy": "O 100%", "motion": "stretches Si–O symmetrically"}, {"frequency_cm-1": 882, "symmetry": "E2", "relative_intensity": null, "raman_active": true, "kinetic_energy": "O 98%", "motion": "stretches Si–O symmetrically"}, {"frequency_cm-1": 892, "symmetry": "A (∥ c)", "relative_intensity": 53, "raman_active": true, "kinetic_energy": "O 63%, Si 37%", "motion": "stretches Si–O antisymmetrically"}, {"frequency_cm-1": 900, "symmetry": "E1 (⊥ c)", "relative_intensity": 2, "raman_active": true, "kinetic_energy": "O 60%, Si 40%", "motion": "stretches Si–O antisymmetrically"}, {"frequency_cm-1": 905, "symmetry": "E2", "relative_intensity": null, "raman_active": true, "kinetic_energy": "O 60%, Si 39%", "motion": "stretches Si–O antisymmetrically"}, {"frequency_cm-1": 918, "symmetry": "B", "relative_intensity": null, "raman_active": false, "kinetic_energy": "O 59%, Si 41%", "motion": "stretches Si–O antisymmetrically"}, {"frequency_cm-1": 932, "symmetry": "E2", "relative_intensity": null, "raman_active": true, "kinetic_energy": "O 58%, Si 42%", "motion": "stretches Si–O antisymmetrically"}, {"frequency_cm-1": 940, "symmetry": "B", "relative_intensity": null, "raman_active": false, "kinetic_energy": "O 61%, Si 39%", "motion": "stretches Si–O antisymmetrically"}, {"frequency_cm-1": 946, "symmetry": "A (∥ c)", "relative_intensity": 2, "raman_active": true, "kinetic_energy": "O 59%, Si 41%", "motion": "stretches Si–O antisymmetrically"}, {"frequency_cm-1": 948, "symmetry": "E1 (⊥ c)", "relative_intensity": 100, "raman_active": true, "kinetic_energy": "O 58%, Si 42%", "motion": "stretches Si–O antisymmetrically"}, {"frequency_cm-1": 972, "symmetry": "E2", "relative_intensity": null, "raman_active": true, "kinetic_energy": "O 56%, Si 43%", "motion": "stretches Si–O antisymmetrically"}, {"frequency_cm-1": 984, "symmetry": "E1 (⊥ c)", "relative_intensity": 1, "raman_active": true, "kinetic_energy": "O 55%, Si 44%", "motion": "stretches Si–O antisymmetrically"}, {"frequency_cm-1": 1000, "symmetry": "A (∥ c)", "relative_intensity": 0, "raman_active": true, "kinetic_energy": "O 59%, Si 41%", "motion": "stretches Si–O antisymmetrically"}, {"frequency_cm-1": 1049, "symmetry": "B", "relative_intensity": null, "raman_active": false, "kinetic_energy": "O 57%, Si 43%", "motion": "stretches Si–O antisymmetrically"}]}, "structure": {"cell": {"a": 9.346, "c": 6.79}, "sites": [["Ca", "2b", "1/3", "2/3", 0.0006], ["Y", "2b", "1/3", "2/3", 0.4972], ["Y", "6c", 0.0031, 0.7661, 0.2471], ["Si", "6c", 0.0273, 0.6288, 0.7493], ["O", "2a", 0, 0, 0.2445], ["O", "6c", 0.0893, 0.751, 0.558], ["O", "6c", 0.0914, 0.7547, 0.9364], ["O", "6c", 0.1255, 0.5261, 0.7402], ["O", "6c", 0.1705, 0.4865, 0.2561]], "relaxed_in": "r²SCAN", "starting_structure": "a guess, made by putting other elements into another crystal's structure, and relaxing or resizing it with learned potentials"}, "ground_state": {"method": "r²SCAN", "program": "dft", "energy_above_hull_meV_per_atom": 0, "magnetic_order": "none"}, "notes_on_the_results": {"notes": ["The Born charges, as means over directions and each element's atoms, are 2.46 for Ca, 3.80 for Y, 3.07 for Si and −2.07 for O. A line's dipole needn't follow from the mean Born charges, since their principal values run from −2.96 to −1.29 for O."]}, "run_times": {"this_property": ["r²SCAN DFPT Γ-point phonons, permittivity and Born charges with their ground state (42 atoms, 36 k-points, further k-points of its own for the field's response): 7.5 min on 16 vCPUs (Intel Xeon)."]}}